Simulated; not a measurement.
{"formula": "Fr2NaAlF6", "space_group": "R-3m", "property": "effective masses", "method": {"name": "r²SCAN without spin–orbit coupling or phonons, as the bare bands' conductivity masses, averaged over each edge's carriers at 300 K", "program": "The DFT code and BoltzTraP2 26.3.1"}, "notes": ["A carrier's mass is the harmonic mean over directions.", "The distance to the next band is the least at one k-point, among the states within 0.1 eV of the edge.", "Spin–orbit coupling on its heavy atoms can change the masses markedly.", "Coordinates of k are in the reciprocal axes of the conventional cell.", "The remaining notes are on the crystal's structure and ground state.", "Nearly all the compounds of Fr from which the hull is built are copies of like elements' compounds, so a missing competing phase is likelier than usual.", "The gap of a halide in r²SCAN is typically 25 to 35% too narrow, by our tests.", "With spin–orbit coupling a gap in r²SCAN is usually too narrow, so it needn't be nearer the real one than the gap without."], "caution": "Some of these results are doubtful; see the notes after them.", "structure": {"cell": {"a": 6.284, "c": 30.042}, "sites": [["Fr", "6c", 0, 0, 0.1282], ["Fr", "6c", 0, 0, 0.2808], ["Na", "6c", 0, 0, 0.4021], ["Al", "3a", 0, 0, 0], ["Al", "3b", 0, 0, 0.5], ["F", "18h", 0.1338, 0.8662, 0.4637], ["F", "18h", 0.1392, 0.8608, 0.0346]], "relaxed_in": "r²SCAN", "starting_structure": "a guess, made by putting other elements into another crystal's structure, with its cell estimated from like compounds, by learned potentials and a fit to DFT's volumes"}, "values": {"electron_mass_mₑ": 0.41, "electron_masses_by_direction_mₑ": {"in the ab plane": 0.42, "along c": 0.4}, "electron_density_of_states_mass_mₑ": 0.41, "effective_density_of_conduction_states_at_300_K_per_cm3": 6.5e+18, "conduction_bottom_at": "Γ", "distance_to_the_next_conduction_band_eV": 1.64, "hole_mass_mₑ": 14, "hole_masses_by_direction_mₑ": {"in the ab plane": 12, "along c": 27}, "hole_density_of_states_mass_mₑ": 18, "effective_density_of_valence_states_at_300_K_per_cm3": 1.9e+21, "valence_top_at": "near k = (0.29, 0, 1.5)", "distance_to_the_next_valence_band_eV": 0.0}, "ground_state": {"method": "r²SCAN", "program": "dft", "energy_above_hull_meV_per_atom": 0, "magnetic_order": "none"}, "notes_on_the_results": {"on_the_method": {"known_error": "We have no test on bands as narrow as its holes', whose masses depend strongly on the functional, and whose real carriers often hop as small polarons, while in our tests the electrons' masses of 12 semiconductors were 8% off HSE06's."}}, "run_times": {"this_property": ["r²SCAN single point with band energies, 2 runs (20 atoms, 32 k-points): 19 s (bands at 1 k-point) and 40 s (bands at 28 k-points) on 4 vCPUs (Intel Xeon).", "r²SCAN single point with band energies, 4 runs (20 atoms, 32 k-points): from 10 s (bands at 64 k-points) to 67 s (bands at 320 k-points) on 16 vCPUs, summing to 2.4 min.", "BoltzTraP2, band interpolation and Boltzmann transport (20 atoms, 12 bands, 175 irreducible k-points): 7 s on 4 vCPUs (AMD EPYC).", "Together these used 43 vCPU-minutes."]}}